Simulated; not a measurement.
{"material": "F-43m ZnTe(100) on Fm-3m RbH(100)", "family": "junctions of semiconductors and insulators", "design": {"substrate": "RbH", "film": "ZnTe", "fit": 1}, "method": "One abrupt interface between two stoichiometric slabs in vacuum, at 0 K, with the film strained to the substrate. Indices are on the axes of each space group's standard setting. Each crystal was relaxed beforehand in r²SCAN+rVV10 in VASP. The learned potential PET-MAD ranked its faces and endings, and with D3 chose the arrangement, and but for magnetic metals and some other magnets set the film's thinning and inner displacements and each slab's far face, which DFT holds as they are. r²SCAN+rVV10 in our DFT code (PAW, 480 eV, dipole correction) relaxed up to 6 Å on each side of the interface, and the same atoms of each slab alone, for up to three pairs of endings. The values are those of the pair with the highest work of separation less the cost of its two cuts, which is the potential's less what the bare slabs gain in DFT. Band edges are those of the unstrained bulk crystals in HSE06, plus any spin–orbit shift from r²SCAN in VASP, lined up by the atoms' potentials in each slab's middle, and followed to the interface along any field there.", "check_against_measurements": {"summary": "The valence offsets were compared with published measurements on 103 pairs, whatever face was measured, and the conduction offsets on 40, many of them derived from measured gaps. They were 0.91 and 0.93 eV off (root mean square). Half of the valence offsets were within 0.38 eV, but 19 missed by over 1 eV, and the worst by 3.9 eV. Sorted afterwards, those with a face that is said to be made neutral by a partly filled plane, or with a warning of a field, did no better than predicting no change, and those with a gap of over 6 eV were about 1.2 eV off. The work and the dipole are unchecked. About a fifth of the library was added after this comparison: most of its magnets, ordered alloys and semimetals, every crystal of over 24 atoms, and those with Pr, Nd or a noble gas.", "properties": {"valence offset": {"bar": "missed, with a mean error in a change of 0.92 eV, against a bar of 0.35 and 1.76 for predicting no change", "least_change_taken_as_resolved": "0.95 eV"}, "conduction offset": {"bar": "missed, with a mean error in a change of 0.70 eV, against a bar of 0.35 and 1.42 for predicting no change", "least_change_taken_as_resolved": "0.95 eV"}}}, "known_limit": "Our DFT code often warns that a k-mesh, which is shifted off Γ, lacks the crystal's symmetry. For 107 bulk crystals with that warning, the HSE06 gaps were within 0.1 eV of VASP's. Its effect on the slabs is untested.", "warnings": ["Nothing tests how far the two crystals would react in time, or whether this interface could be grown. Other faces, endings or oxygen contents can give very different values."], "caution": "Some of these results are doubtful; see the notes after them.", "substrate": {"formula": "RbH", "space_group": "Fm-3m", "lattice_lengths_A": [5.961, 5.961, 5.961], "face": "(100)", "cells_in_the_ending": 1, "outer_planes_before_relaxing": "RbH, RbH at 3.0 Å", "on_the_relaxed_bare_face": "each element's outermost atom lies at a depth of 0.0 Å for Rb and 0.1 Å for H", "hse06_gap_eV": 3.9, "r2scan_rvv10_gap_without_spin_orbit_coupling_eV": 3.24, "spin_orbit_coupling_included": true, "bare_ionisation_energy_eV": 3.97, "bare_electron_affinity_eV": 0.07}, "film": {"formula": "ZnTe", "space_group": "F-43m", "lattice_lengths_A": [6.085, 6.085, 6.085], "face": "(100)", "cells_in_the_ending": 2, "outer_planes_before_relaxing": "Zn, Te₂ at 1.5 Å", "on_the_relaxed_bare_face": "each element's outermost atom lies at a depth of 0.0 Å for Zn and 0.1 Å for Te", "note": "The lattice lengths are the unstrained crystal's, and the bare levels the strained film's.", "hse06_gap_eV": 2.03, "r2scan_rvv10_gap_without_spin_orbit_coupling_eV": 1.83, "spin_orbit_coupling_included": true, "bare_ionisation_energy_eV": 5.14, "bare_electron_affinity_eV": 3.1}, "fit": "2 cells of ZnTe(100) on 2 of RbH(100), with [001] along [001], in 35.5 Å² and 52 atoms; the film is strained by −2.1% and −2.1% in the plane and +2.3% along its normal", "values": {"valence_offset_eV": 1.6, "conduction_offset_eV": -0.26, "work_of_separation_J_per_m2": 0.74, "shortest_distance_across_A": 1.68, "interface_dipole_eV": 2.77, "alignment": "straddling (type I), with the lower conduction edge in ZnTe and the higher valence edge in ZnTe"}, "standard_errors": {}, "definitions": {"valence_offset_eV": "The film's valence edge less the substrate's.", "conduction_offset_eV": "The film's conduction edge less the substrate's.", "work_of_separation_J_per_m2": "The energy to part the interface into two relaxed slabs, with the film still strained.", "shortest_distance_across_A": "The shortest distance between an atom of the substrate and one of the film.", "interface_dipole_eV": "How far joining raises the film's levels against the substrate's, from where a common vacuum level puts them."}, "search": ["the learned potential PET-MAD, with D3's dispersion, relaxed 32 placings of 2 pairs of endings, and has a work of separation of 0.79 J/m² for this one", "RbH ends, before relaxing and in one cell of its face, in RbH, RbH at 3.0 Å", "ZnTe(100) is made neutral by a partly filled outer plane, and ends, before relaxing and in 2 cells of its face, in Zn, Te₂ at 1.5 Å"], "other_endings": ["in the same DFT with ZnTe ending in Te, Zn₂ at 1.5 Å, which ranks 0.71 J/m² behind: valence offset −0.44 eV, conduction offset −2.31 eV, dipole +1.76 eV and work of separation 0.25 J/m², with a bare ionisation energy of 6.17 eV for ZnTe and Te–H nearest across (its joined cell's furthest atom, of Zn, moved 0.77 Å)"], "bonding": "shortest distance across 1.68 Å (Zn–H, the film's atom first); contacts within 1.17 times their covalent radii and 0.7 Å of both atoms' shortest: Zn–H 2.8 per nm² at 1.68 Å, Te–Rb 11.3 per nm² at 3.70–3.72 Å", "structure": {"cell_A": [[4.215, 4.215, 0.0], [-4.215, 4.215, 0.0], [0.0, 0.0, 50.4]], "symbols": "Rb H Rb H Rb H Rb H Rb H Rb H Rb H Rb H Rb H Rb H Rb H Rb H Rb H Rb H Zn Te Te Zn Zn Te Te Zn Zn Te Te Zn Zn Te Te Zn Zn Te Te Zn Zn Te Te Zn", "substrate_atoms": 28, "positions_from_the_learned_potential_A": [[-0.0, 8.43, 6.83], [2.1, 2.1, 6.9], [-2.1, 6.33, 9.81], [4.21, 4.22, 9.79], [0.0, 0.0, 12.79], [2.11, 2.11, 12.79], [2.11, 2.11, 15.77], [0.0, 0.0, 15.77], [0.0, 0.0, 18.75], [2.11, 2.11, 18.75], [-2.1, 6.32, 21.73], [-4.21, 4.21, 21.74], [4.17, 4.21, 24.83], [2.07, 2.12, 25.2], [-0.0, 4.21, 6.83], [2.1, 6.32, 6.9], [-2.1, 2.12, 9.81], [-0.0, 4.22, 9.79], [0.0, 4.21, 12.79], [-2.11, 2.11, 12.79], [-2.11, 2.11, 15.77], [0.0, 4.21, 15.77], [0.0, 4.21, 18.75], [-2.11, 2.11, 18.75], [2.1, 6.31, 21.61], [-0.02, 4.2, 21.75], [-0.06, 4.22, 24.82], [2.06, 6.3, 24.3], [2.06, 6.34, 43.57], [-0.36, 6.34, 43.52], [0.26, 2.12, 43.52], [4.17, 4.23, 41.9], [-0.04, 4.23, 41.9], [2.06, 4.24, 40.33], [-2.15, 4.21, 40.33], [2.07, 6.34, 38.77], [2.07, 2.12, 38.77], [-0.04, 6.34, 37.21], [-0.04, 2.12, 37.21], [4.17, 4.23, 35.66], [-0.04, 4.23, 35.66], [2.07, 4.23, 34.1], [-2.15, 4.23, 34.1], [2.07, 6.34, 32.54], [2.07, 2.12, 32.54], [-0.05, 6.34, 31.0], [-0.03, 2.12, 30.99], [4.18, 4.23, 29.44], [-0.03, 4.23, 29.45], [2.07, 4.44, 27.87], [-2.14, 4.02, 27.86], [2.07, 2.13, 26.85]], "relaxed_positions_A": [[-0.0, 8.43, 6.83], [2.1, 2.1, 6.9], [-2.1, 6.33, 9.81], [4.21, 4.22, 9.79], [0.0, 0.0, 12.79], [2.11, 2.11, 12.79], [2.11, 2.11, 15.77], [0.0, 0.0, 15.77], [0.0, 0.0, 18.75], [2.11, 2.11, 18.75], [-2.1, 6.32, 21.73], [-4.21, 4.21, 21.74], [4.17, 4.21, 24.83], [2.07, 2.12, 25.18], [-0.0, 4.21, 6.83], [2.1, 6.32, 6.9], [-2.1, 2.12, 9.81], [-0.0, 4.22, 9.79], [0.0, 4.21, 12.79], [-2.11, 2.11, 12.79], [-2.11, 2.11, 15.77], [0.0, 4.21, 15.77], [0.0, 4.21, 18.75], [-2.11, 2.11, 18.75], [2.1, 6.31, 21.61], [-0.01, 4.2, 21.74], [-0.05, 4.22, 24.82], [2.06, 6.3, 24.31], [2.06, 6.34, 43.6], [-0.36, 6.34, 43.54], [0.27, 2.12, 43.55], [4.17, 4.23, 41.92], [-0.04, 4.23, 41.93], [2.06, 4.24, 40.35], [-2.15, 4.21, 40.35], [2.07, 6.34, 38.8], [2.07, 2.12, 38.8], [-0.04, 6.34, 37.24], [-0.04, 2.12, 37.24], [4.17, 4.23, 35.68], [-0.04, 4.23, 35.68], [2.07, 4.23, 34.13], [-2.15, 4.23, 34.13], [2.07, 6.34, 32.57], [2.07, 2.12, 32.57], [-0.05, 6.33, 31.02], [-0.03, 2.12, 31.02], [4.18, 4.23, 29.47], [-0.04, 4.23, 29.47], [2.07, 4.43, 27.88], [-2.14, 4.03, 27.88], [2.07, 2.12, 26.85]], "largest_force_eV_per_A": 0.024}, "notes_on_the_results": {"warnings": ["ZnTe's bare levels, and so the dipole, are those of its partly filled plane, and may be far from a real surface's. So may the line-up, where the crystals hardly bond.", "Alone, the slab of ZnTe has rearranged, moving an atom of Zn by 1.4 Å. Its bare levels are that slab's, and the work is measured against it."]}, "run_times": ["structure search with the learned potential PET-MAD and D3 (52 atoms): 99 s on 16 vCPUs (AMD EPYC).", "r²SCAN+rVV10 potentials and edges of a bulk crystal in our DFT code, 2 runs (2 atoms): 4 to 5 s each on 16 vCPUs (AMD EPYC).", "HSE06 band edges of a bulk crystal in our DFT code, 2 runs (2 atoms): 5 to 26 s each on 16 vCPUs (AMD EPYC, Intel Xeon).", "r²SCAN+rVV10 relaxation of a slab in our DFT code, 5 runs (24 to 52 atoms): 12 to 165 s each on 16 vCPUs (AMD EPYC, Intel Xeon).", "r²SCAN+rVV10 single point of a slab in our DFT code, 5 runs (24 to 52 atoms): 13 to 78 s each on 16 vCPUs (AMD EPYC, Intel Xeon)."]}